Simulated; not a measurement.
{"formula": "Sr5YZn6", "space_group": "Cmmm", "property": "plasma frequency and Fermi velocity", "method": {"name": "r²SCAN", "program": "The DFT code and BoltzTraP2 26.3.1", "known_error": "In our tests on 28 metals, its plasma frequencies missed the measured ones by 13% in the median and were mostly too high, most of all in the magnets Fe and FeSn, at 1.7 and 2.6 times the measured."}, "notes": ["BoltzTraP2 interpolated the bands from 15120 irreducible k-points. The sums over the Fermi surface are at 300 K, without spin–orbit coupling. The plasma frequency is Drude's, unscreened. All electrons are taken to have one mean free path λ, which isn't calculated. Correlations that make electrons heavier are left out."], "values": {"plasma_frequency_eV": 3.54, "rms_fermi_velocity_1e5_m_per_s": 4.44, "resistivity_times_mean_free_path_1e-16_ohm_m2": 19.1, "lowest_plasma_frequency_eV": 2.98, "highest_plasma_frequency_eV": 3.83, "resistivity_times_mean_free_path_along_best_axis_1e-16_ohm_m2": 16.3, "resistivity_times_mean_free_path_along_worst_axis_1e-16_ohm_m2": 25.4}, "structure": {"cell": {"a": 5.395, "b": 16.314, "c": 7.601}, "sites": [["Sr", "2a", 0, 0, 0], ["Sr", "4i", 0, 0.3322, 0], ["Sr", "4j", 0, 0.3309, 0.5], ["Y", "2d", 0, 0, 0.5], ["Zn", "4l", 0, 0.5, 0.285], ["Zn", "8n", 0, 0.1563, 0.266]], "relaxed_in": "r²SCAN", "starting_structure": "a guess, made by putting other elements into a known structure and scaling its cell"}, "ground_state": {"method": "r²SCAN", "program": "dft", "energy_above_hull_meV_per_atom": 73, "magnetic_order": "none"}, "notes_on_the_results": {"notes": ["The plasma frequency is 3.83 eV along a, 3.75 along b and 2.98 along c, with a root mean square of 3.54. On their own k-mesh, these sums have 0.68 states per eV and atom at the Fermi level.", "The resistivity times λ is 16.3 × 10⁻¹⁶ Ω m² along a, 17.8 along b and 25.4 along c, with a harmonic mean of 19.1."]}, "run_times": {"this_property": ["r²SCAN single point with band energies, 21 runs (12 atoms, 144 k-points): from 12 s (bands at 50 k-points) to 99 s (bands at 2,160 k-points) on 16 vCPUs, summing to 18 min.", "BoltzTraP2, band interpolation and Boltzmann transport, 5 runs (12 atoms, 9 bands): from 3 s (50 irreducible k-points) to 21 s (1,881 irreducible k-points) on 4 vCPUs (AMD EPYC), summing to 44 s.", "BoltzTraP2, band interpolation and Boltzmann transport, 2 runs (12 atoms, 9 bands): 1.9 min (5,484 irreducible k-points) and 21 min (15,120 irreducible k-points) on 32 vCPUs (AMD EPYC).", "Together these used 17 vCPU-hours."]}}